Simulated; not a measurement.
{"formula": "CaBi7Ti6O24", "space_group": "P1", "property": "magnetic ground state among collinear orders", "method": {"name": "r²SCAN", "program": "dft", "known_error": "On insulators without a U in our tests, it told rightly whether a magnet has a net moment or is an antiferromagnet in 124 of 135, missed measured ordered moments by 0.4 μB on average, and gave an order to 9 of 22 that really have none. Its competing phases and elements may have used any of our builds. Put on one zero, their energies agreed within 0.13 meV per atom in nine of ten, but about one magnetic run in fifty ended in another state."}, "notes": ["The moments are spins alone, and a site's is that within a sphere whose radius is about 0.4 of its atom's shortest bond.", "A label such as Bi4 counts that element's sites, in the structure's order.", "The values with spin–orbit coupling rest on a further run, with no atom moved and the spins started along c. All the others leave it out."], "caution": "Some of these results are doubtful; see the notes after them.", "values": {"magnetic_order": "ferromagnetic", "kind_of_order_is_decided_in_this_method": false, "net_moment_μB_per_formula_unit": 1.0, "magnetisation_T": 0.024, "site_moments_μB": {"Bi4": 0.1, "O2": 0.19, "O11": 0.11, "O16": 0.14, "O17": 0.12, "O20": 0.09, "O22": 0.05}, "with_spin_orbit": {"sizes_of_spin_moments_μB": {"O": {"from": 0.0, "to": 0.19}}, "net_spin_moment_μB_per_formula_unit": 1.0}, "without_it_on_the_same_k_points": {"sizes_of_spin_moments_μB": {"O": {"from": 0.0, "to": 0.19}}, "net_spin_moment_μB_per_formula_unit": 1.0}, "list_of_orders": [{"order": "parallel spins", "energy_meV_per_magnetic_atom": 0}, {"order": "spins opposed in none of the O2–O2 pairs at 5.36 Å, none at 5.42 Å and all at 16.91 Å", "energy_meV_per_magnetic_atom": 0.0}, {"order": "spins opposed in none of the O2–O2 pairs at 5.36 Å, all at 5.42 Å and none at 16.91 Å", "energy_meV_per_magnetic_atom": 0.0}, {"order": "spins opposed in none of the O2–O2 pairs at 5.36 Å, all at 5.42 Å and all at 16.91 Å", "energy_meV_per_magnetic_atom": 0.0}, {"order": "spins opposed in all of the O2–O2 pairs at 5.36 Å, none at 5.42 Å and half at 16.91 Å", "energy_meV_per_magnetic_atom": 0.7}]}, "structure": {"cell": {"a": 5.364, "b": 5.423, "c": 16.91, "alpha": 99.22, "beta": 90.02, "gamma": 89.84}, "sites": [["Ca", "1a", -0.0047, -0.0007, -0.0008], ["Bi", "1a", 0.0006, 0.1613, 0.2616], ["Bi", "1a", 0.0298, 0.3049, 0.5589], ["Bi", "1a", 0.4972, 0.8056, 0.5588], ["Bi", "1a", 0.5259, 0.5089, 0.9928], ["Bi", "1a", 0.5232, 0.6638, 0.2613], ["Bi", "1a", 0.5367, 0.3996, 0.7137], ["Bi", "1a", 0.9917, 0.8965, 0.7126], ["Ti", "1a", 0.0186, 0.6785, 0.3873], ["Ti", "1a", 0.021, 0.3992, 0.8744], ["Ti", "1a", 0.0219, 0.535, 0.1185], ["Ti", "1a", 0.4959, 0.9074, 0.875], ["Ti", "1a", 0.4968, 0.0351, 0.1177], ["Ti", "1a", 0.5078, 0.1796, 0.3876], ["O", "1a", 0.0536, 0.7311, 0.4901], ["O", "1a", 0.1128, 0.4319, 0.0045], ["O", "1a", 0.2028, 0.0837, 0.8726], ["O", "1a", 0.2042, 0.2142, 0.1338], ["O", "1a", 0.2531, 0.9118, 0.3503], ["O", "1a", 0.2549, 0.0791, 0.6317], ["O", "1a", 0.2707, 0.5799, 0.6317], ["O", "1a", 0.2752, 0.4123, 0.3501], ["O", "1a", 0.3049, 0.7234, 0.1384], ["O", "1a", 0.3165, 0.5821, 0.8736], ["O", "1a", 0.4244, 0.9135, 0.0042], ["O", "1a", 0.4712, 0.2297, 0.4905], ["O", "1a", 0.5832, 0.8394, 0.7706], ["O", "1a", 0.5849, 0.0545, 0.2311], ["O", "1a", 0.7381, 0.8813, 0.3658], ["O", "1a", 0.7152, 0.1869, 0.9111], ["O", "1a", 0.7121, 0.2815, 0.0914], ["O", "1a", 0.7558, 0.0777, 0.6319], ["O", "1a", 0.77, 0.5782, 0.6321], ["O", "1a", 0.7941, 0.675, 0.9124], ["O", "1a", 0.7897, 0.3803, 0.3672], ["O", "1a", 0.7963, 0.7727, 0.0937], ["O", "1a", 0.9401, 0.5485, 0.2323], ["O", "1a", 0.9425, 0.343, 0.7694]], "relaxed_in": "r²SCAN", "starting_structure": "a guess, made by putting other elements into another crystal's structure, and relaxing or resizing it with learned potentials"}, "ground_state": {"method": "r²SCAN", "program": "dft", "energy_above_hull_meV_per_atom": 15}, "notes_on_the_results": {"notes": ["By their coarse meshes of k-points, the list's energies can be several meV off.", "The magnetic order is undecided, since the lowest states are too close to rank with confidence. One of them has opposed spins and no net moment, and the values are for another.", "This is the lowest state found from ten collinear starts. The list's distances and energies, per magnetic atom, are from rougher runs with fewer k-points, on the structure relaxed from parallel spins. With the two compared states relaxed and with the full k-points, the best other state (spins opposed in none of the pairs at 5.36 Å, all at 5.42 Å and none at 16.91 Å) lies within 0.1 meV per magnetic atom of it. The gap depends on the order: in r²SCAN and on the same k-points, another state, with opposed spins and no net moment, has a gap that is 0.18 eV wider. The list leaves out further states, from +0.7 up. The atoms that count as magnetic here are 1/7 of the Bi and 1/6 of the O.", "The ground state's band edges weren't searched for again with spin–orbit coupling, so its gap with that may be too wide.", "In r²SCAN, a gap as narrow as this crystal's is often half the real one, or less."]}}